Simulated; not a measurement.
{"series": "Local modes of Be_Ga–S_O in β-Ga₂O₃, by charge", "what_changes": "the charge", "about": "These values are gathered from the members' own records, and the series may have further members that aren't given here. A pair of members is compared in the methods that have both. The methods disagree on it if two put it in opposite orders, each by more than any stated margin, and it's otherwise too close to tell if one is within that margin. Signs are counted likewise. A percentage is null where the mean size is within the margin. Agreement between methods doesn't show that they're right.", "quantities": [{"quantity": "the harmonic wavenumber of the highest local vibrational mode of the defect's light atoms and their neighbours, in cm⁻¹", "methods_and_checks": ["Plane-wave PAW DFT in VASP, by finite displacements, in cells of 64 to 224 sites. Each method relaxes the defect itself, on one fixed lattice. A mode counts as local only outside the host's phonon bands, so a defect with none may still vibrate faster than one whose mode lies in a gap between them. Another method's value is for the mode that is highest in r²SCAN, though it may not be that method's own highest. It's r²SCAN's value times their ratio, which may be from a smaller cell or fewer k-points. A small v is a vacancy. For modes of heavier atoms, r²SCAN passed a check against 45 measured lines in semiconductors, with none in an oxide. It found no mode for one. Its harmonic values of the rest were 2.0% off on average and 9% at worst, and its changes between defects in one host were 8% off, with the right sign in 269 of the 270 that were over 3%. HSE06 was about 2% off, and PBEsol and RPBE 3 to 4% too low."], "members": [{"member": "-1", "note": "In r²SCAN no such mode was found."}, {"member": "+1", "note": "In r²SCAN it lies 4% above the host's phonon bands, but so near them that the longest longitudinal optical waves, which the cell lacks, may reach it. The light atom with the largest share is Be (61%), which is nearest to O at 1.60 Å and O at 1.61 Å.", "r²SCAN": 840.0, "HSE06": 848.0, "PBEsol": 841.0, "RPBE": 860.0}, {"member": "+3", "note": "In r²SCAN it lies 14% above the host's phonon bands. The light atom with the largest share is S (24%), which is nearest to O at 1.58 Å and O at 1.58 Å. Its form may be metastable in r²SCAN.", "r²SCAN": 919.0, "HSE06": 959.0, "PBEsol": 896.0, "RPBE": 892.0}], "agreement": {"margin": 10.0, "all methods": {"on_each_member's_sign": {"agree": 2, "disagree": 0}, "on_each_pair's_order": {"agree": 1, "disagree": 0}}, "HSE06 against r²SCAN": {"on_each_member's_sign": {"agree": 2, "disagree": 0}, "on_each_pair's_order": {"agree": 1, "disagree": 0}, "mean_difference": 24.0, "mean_absolute_difference_as_percent_of_the_mean_size": 2.7, "mean_absolute_difference_in_changes_between_members_as_percent_of_their_mean_size": 40.5}, "PBEsol against r²SCAN": {"on_each_member's_sign": {"agree": 2, "disagree": 0}, "on_each_pair's_order": {"agree": 1, "disagree": 0}, "mean_difference": -11.0, "mean_absolute_difference_as_percent_of_the_mean_size": 1.4, "mean_absolute_difference_in_changes_between_members_as_percent_of_their_mean_size": 30.4}, "RPBE against r²SCAN": {"on_each_member's_sign": {"agree": 2, "disagree": 0}, "on_each_pair's_order": {"agree": 1, "disagree": 0}, "mean_difference": -3.5, "mean_absolute_difference_as_percent_of_the_mean_size": 2.7, "mean_absolute_difference_in_changes_between_members_as_percent_of_their_mean_size": 59.5}}}]}